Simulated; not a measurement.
{"formula": "BiAlGeO5", "space_group": "Pbam", "property": "band gap", "method": {"name": "HSE06, without phonons or spin–orbit coupling, but for the values that name the coupling", "program": "dft", "known_error": "In our tests on 56 compounds of Tl, Pb or Bi, HSE06 without spin–orbit coupling missed the measured gap by 0.5 eV on average, and was usually too wide."}, "notes": ["The change that spin–orbit coupling makes to the gap is from HSE06 made self-consistent with it.", "In our tests on 16 gaps under 4 eV, HSE06 with the coupling was 0.2 eV narrower than measured on average, and it can be 1 eV narrower in an ionic crystal.", "Coordinates of k are in the reciprocal axes of the conventional cell."], "structure": {"cell": {"a": 7.456, "b": 8.382, "c": 5.747}, "sites": [["Bi", "4g", 0.1598, 0.3296, 0], ["Al", "4e", 0, 0, 0.2556], ["Ge", "4h", 0.121, 0.6425, 0.5], ["O", "4f", 0, 0.5, 0.2965], ["O", "4g", 0.1542, 0.0502, 0], ["O", "4h", 0.1527, 0.0744, 0.5], ["O", "8i", 0.1123, 0.7922, 0.2651]], "relaxed_in": "r²SCAN", "starting_structure": "a guess, made by putting other elements into another crystal's structure, and relaxing or resizing it with learned potentials"}, "values": {"band_gap_eV": 3.3, "gap_type": "direct", "valence_top_at": "zone-boundary point k = (0, 0, 0.5)", "conduction_bottom_at": "zone-boundary point k = (0, 0, 0.5)", "least_direct_gap_eV": 3.3, "band_gap_with_spin_orbit_eV": 3.0, "least_direct_gap_with_spin_orbit_eV": 3.0}, "ground_state": {"method": "r²SCAN", "program": "dft", "energy_above_hull_meV_per_atom": 13, "band_gap_eV": 2.62, "band_gap_with_spin_orbit_eV": 2.34, "magnetic_order": "none"}, "run_times": {"this_property": ["HSE06 single point with band energies, 2 runs (32 atoms): 27 s (12 k-points, bands at 1 k-point) and 52 s (36 k-points, bands at 3 k-points) on 16 vCPUs (AMD EPYC).", "HSE06+SOC single point with band energies (32 atoms, 12 k-points, bands at 1 k-point): 2.3 min on 32 vCPUs (AMD EPYC).", "Together these used 94 vCPU-minutes."]}}